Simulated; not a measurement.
{"material": "I4/mmm NbGa₃(001) on P4/nmm WO₃(001)", "family": "metals on semiconductors and insulators", "design": {"substrate": "WO3", "film": "NbGa3", "fit": 1}, "method": "One abrupt interface between two stoichiometric slabs in vacuum, at 0 K, with the film strained to the substrate. Indices are on the axes of each space group's standard setting. Each crystal was relaxed beforehand in r²SCAN+rVV10 in VASP. The learned potential PET-MAD ranked its faces and endings, and with D3 chose the arrangement, and but for magnetic metals and some other magnets set the film's thinning and inner displacements and each slab's far face, which DFT holds as they are. r²SCAN+rVV10 in our DFT code (PAW, 480 eV, dipole correction) relaxed up to 6 Å on each side of the interface, and the same atoms of each slab alone, for up to three pairs of endings. The values are those of the pair with the highest work of separation less the cost of its two cuts, which is the potential's less what the bare slabs gain in DFT. Band edges are those of the unstrained bulk crystals in HSE06, plus any spin–orbit shift from r²SCAN in VASP, lined up by the atoms' potentials in each slab's middle, and followed to the interface along any field there.", "check_against_measurements": {"summary": "The barriers were compared with published measurements on 249 pairs, whatever face was measured and with a pair's two barriers related by its measured gap, and were 0.45 eV off for electrons and 0.53 for holes (root mean square), with the largest misses on wide gaps. Their differences between two substrates under one metal beat predicting none, though for electrons only narrowly without the gaps of over 5 eV, but those between two metals on one substrate didn't: they were 0.44 eV off against 0.38, though 70% of those measured at 0.2 eV or more had the right sign. The works were compared with those of 62 pairs, mostly from liquid drops on ceramics or glass and then raised by 28% (the median by which the solid metals' calculated surface energies exceed their liquids' measured surface tensions), and were 0.76 J/m² too high on average, most of all on nitrides, SiC and diamond, and their differences were worse than predicting none (1.04 against 0.54 J/m²). The dipole is unchecked. Where two metals' barriers were calculated to differ by 0.65 eV or more, the measured difference was typically a third of that, so a ranking of metals is the calculation's, and may not hold in real contacts. The 25 electron barriers that were calculated at 0.6 eV or less, with 1.5 eV or more for holes, were 0.5 eV too low on average. About a fifth of the library was added after this comparison: most of its magnets, ordered alloys and semimetals, every crystal of over 24 atoms, and those with Pr, Nd or a noble gas. Eleven electron barriers with those metals, seven of them Cr's, were then 0.77 eV off, or 0.43 without Cr on BN, which was 2.2 eV too low. Three more were stopped unfinished.", "properties": {"electron barrier": {"bar": "missed, with an error in a change of substrate of 0.63 eV, against a bar of 0.40 and 1.31 for predicting no change", "least_change_taken_as_resolved": "0.65 eV"}, "hole barrier": {"bar": "missed, with an error in a change of substrate of 0.80 eV, against a bar of 0.40 and 1.71 for predicting no change", "least_change_taken_as_resolved": "0.8 eV"}}, "failed": {"a barrier's change between two metals on one substrate": "an error of 0.44 eV, against a bar of 0.40 and 0.38 for predicting no change", "work of separation": "an error in a change of 1.04 J/m², against a bar of 0.45 and 0.54 for predicting no change"}}, "known_limit": "Against measurements of liquid metals on crystals with a gap, this method's works of separation did worse than predicting no change. They are those of ideal, clean faces, and can be many times the measured ones, above all on diamond, SiC and nitrides.", "warnings": ["Nothing tests how far the two crystals would react in time, or whether this interface could be grown. Other faces, endings or oxygen contents can give very different values."], "caution": "Some of these results are doubtful; see the notes after them.", "substrate": {"formula": "WO3", "space_group": "P4/nmm", "lattice_lengths_A": [5.302, 5.302, 3.92], "face": "(001)", "cells_in_the_ending": 1, "outer_planes_before_relaxing": "O, WO₄ at 2.0 Å, W at 2.3 Å (the cut goes through a plane of O₂, and leaves it partly filled, with O)", "on_the_relaxed_bare_face": "each element's outermost atom lies at a depth of 0.0 Å for O and 1.7 Å for W", "hse06_gap_eV": 1.66, "r2scan_rvv10_gap_without_spin_orbit_coupling_eV": 0.94, "spin_orbit_coupling_included": true, "bare_ionisation_energy_eV": 8.55, "bare_electron_affinity_eV": 6.89}, "film": {"formula": "NbGa3", "space_group": "I4/mmm", "lattice_lengths_A": [3.779, 3.779, 8.69], "face": "(001)", "cells_in_the_ending": 1, "outer_planes_before_relaxing": "NbGa, Ga₂ at 2.2 Å", "on_the_relaxed_bare_face": "each element's outermost atom lies at a depth of 0.0 Å for Ga and 0.5 Å for Nb", "note": "The lattice lengths are the unstrained crystal's, and the bare levels the strained film's.", "bare_work_function_eV": 4.42}, "fit": "2 cells of NbGa₃(001) on 1 of WO₃(001), with [1-10] along [100], in 28.1 Å² and 72 atoms; the film is strained by −0.8% and −0.8% in the plane and +0.4% along its normal", "values": {"electron_barrier_eV": -0.96, "hole_barrier_eV": 2.63, "work_of_separation_J_per_m2": 0.95, "shortest_distance_across_A": 1.99, "interface_dipole_eV": -1.5}, "standard_errors": {"electron_barrier_eV": 0.96, "hole_barrier_eV": 0.96, "interface_dipole_eV": 0.96}, "definitions": {"electron_barrier_eV": "The substrate's conduction edge less the Fermi level.", "hole_barrier_eV": "The Fermi level less the substrate's valence edge.", "work_of_separation_J_per_m2": "The energy to part the interface into two relaxed slabs, with the film still strained.", "shortest_distance_across_A": "The shortest distance between an atom of the substrate and one of the film.", "interface_dipole_eV": "How far joining raises the film's levels against the substrate's, from where a common vacuum level puts them.", "standard_errors": "Rough allowances for tied endings, a field in a slab, charge in r²SCAN's bands or a semimetal's gap on the k-mesh. They aren't statistical, and leave out the method's own error."}, "search": ["the learned potential PET-MAD, with D3's dispersion, relaxed 32 placings of 2 pairs of endings, and has a work of separation of 1.44 J/m² for this one", "WO₃ ends, before relaxing and in one cell of its face, in O, WO₄ at 2.0 Å, W at 2.3 Å (the cut goes through a plane of O₂, and leaves it partly filled, with O)", "NbGa₃ ends, before relaxing and in one cell of its face, in NbGa, Ga₂ at 2.2 Å"], "other_endings": ["in the same DFT with NbGa₃ ending in Ga₂, NbGa at 2.2 Å, which ranks 0.09 J/m² behind: electron barrier −0.72 eV, hole barrier 2.38 eV, dipole −1.52 eV and work of separation 0.86 J/m², with a bare work function of 4.65 eV for NbGa₃ and Ga–O nearest across (its joined cell's furthest atom, of W, moved 0.19 Å; less sure, for charge in r²SCAN's own bands and a negative barrier)"], "bonding": "shortest distance across 1.99 Å (Ga–O, the film's atom first); contacts within 1.17 times their covalent radii and 0.7 Å of both atoms' shortest: Ga–O 3.6 per nm² at 1.99 Å, Nb–O 7.1 per nm² at 2.21 Å", "structure": {"cell_A": [[5.302, 0.0, 0.0], [0.0, 5.302, 0.0], [0.0, 0.0, 50.4]], "symbols": "O W O O O O W O O W O O O O W O O W O O O O W O O W O O O O W O O W O O O O W O O W O O O O W O Ga Ga Nb Ga Ga Ga Nb Ga Ga Ga Nb Ga Ga Ga Nb Ga Ga Ga Nb Ga Ga Ga Nb Ga", "substrate_atoms": 48, "positions_from_the_learned_potential_A": [[5.3, 2.65, 7.22], [0.01, 2.65, 8.9], [3.95, 1.3, 9.18], [1.35, 1.3, 9.17], [1.35, 4.01, 9.16], [3.94, 4.0, 9.16], [2.66, 0.0, 9.59], [5.3, 2.66, 11.22], [2.65, 5.3, 11.31], [0.0, 2.65, 12.98], [3.98, 1.33, 13.23], [1.33, 1.33, 13.23], [1.33, 3.98, 13.23], [3.98, 3.98, 13.23], [2.65, 0.0, 13.49], [0.0, 2.65, 15.14], [2.65, 0.0, 15.24], [0.0, 2.65, 16.9], [3.98, 1.33, 17.15], [1.33, 1.33, 17.15], [1.33, 3.98, 17.15], [3.98, 3.98, 17.15], [2.65, 0.0, 17.41], [0.0, 2.65, 19.07], [2.65, 0.0, 19.16], [0.0, 2.65, 20.82], [3.98, 1.33, 21.07], [1.33, 1.33, 21.07], [1.33, 3.98, 21.07], [3.98, 3.98, 21.07], [2.65, 0.0, 21.33], [0.0, 2.65, 22.99], [2.65, 0.0, 23.08], [0.0, 2.65, 24.74], [3.98, 1.33, 25.0], [1.33, 1.33, 25.0], [1.33, 3.98, 25.0], [3.98, 3.98, 25.0], [2.66, 5.3, 25.07], [5.23, 2.72, 26.93], [2.7, 5.27, 27.02], [5.29, 2.67, 28.65], [3.97, 1.36, 29.02], [1.3, 1.36, 28.91], [1.29, 3.99, 29.01], [3.98, 3.97, 29.2], [2.63, 0.03, 28.84], [2.6, 0.05, 30.89], [2.35, 0.3, 43.16], [5.0, 0.31, 43.18], [1.02, 4.28, 40.81], [1.02, 1.63, 41.01], [5.0, 0.3, 38.71], [2.35, 0.3, 38.71], [1.02, 1.63, 36.53], [1.02, 4.28, 36.49], [2.32, 0.33, 34.4], [4.96, 0.27, 34.29], [1.18, 4.48, 32.21], [0.79, 1.87, 32.01], [5.0, 2.95, 43.16], [2.34, 2.96, 43.18], [3.67, 1.63, 40.81], [3.67, 4.28, 41.01], [2.35, 2.96, 38.71], [5.0, 2.95, 38.71], [3.68, 4.27, 36.53], [3.67, 1.63, 36.49], [5.01, 2.95, 34.33], [2.38, 2.99, 34.29], [3.48, 1.47, 32.21], [4.04, 3.91, 31.44]], "relaxed_positions_A": [[5.3, 2.65, 7.22], [0.01, 2.65, 8.9], [3.95, 1.3, 9.18], [1.35, 1.3, 9.17], [1.35, 4.01, 9.16], [3.94, 4.0, 9.16], [2.66, 0.0, 9.59], [5.3, 2.66, 11.22], [2.65, 5.3, 11.31], [0.0, 2.65, 12.98], [3.98, 1.33, 13.23], [1.33, 1.33, 13.23], [1.33, 3.98, 13.23], [3.98, 3.98, 13.23], [2.65, 0.0, 13.49], [0.0, 2.65, 15.14], [2.65, 0.0, 15.24], [0.0, 2.65, 16.9], [3.98, 1.33, 17.15], [1.33, 1.33, 17.15], [1.33, 3.98, 17.15], [3.98, 3.98, 17.15], [2.65, 0.0, 17.41], [0.0, 2.65, 19.07], [2.65, 0.0, 19.16], [0.0, 2.65, 20.82], [3.98, 1.33, 21.07], [1.33, 1.33, 21.07], [1.33, 3.98, 21.07], [3.98, 3.98, 21.07], [2.65, 0.0, 21.33], [0.0, 2.65, 22.99], [2.65, 0.0, 23.08], [0.0, 2.65, 24.74], [3.98, 1.33, 25.0], [1.33, 1.33, 25.0], [1.33, 3.98, 25.0], [3.98, 3.98, 25.0], [2.65, 5.3, 25.08], [5.3, 2.65, 26.94], [2.65, 5.31, 27.03], [5.3, 2.66, 28.66], [3.99, 1.34, 29.07], [1.31, 1.35, 29.03], [1.3, 3.98, 29.07], [3.98, 3.96, 29.01], [2.63, 0.02, 28.86], [2.69, -0.04, 30.91], [2.47, 0.18, 43.22], [5.12, 0.18, 43.24], [1.15, 4.15, 40.87], [1.15, 1.5, 41.06], [5.13, 0.18, 38.76], [2.47, 0.18, 38.76], [1.14, 1.51, 36.57], [1.15, 4.16, 36.52], [2.46, 0.2, 34.37], [5.1, 0.16, 34.32], [1.23, 4.26, 32.24], [0.99, 1.66, 31.94], [5.12, 2.83, 43.22], [2.47, 2.83, 43.24], [3.8, 1.5, 40.87], [3.8, 4.15, 41.06], [2.47, 2.83, 38.76], [5.12, 2.83, 38.76], [3.8, 4.15, 36.56], [3.79, 1.5, 36.52], [5.14, 2.82, 34.36], [2.5, 2.85, 34.32], [3.69, 1.42, 32.24], [4.0, 3.95, 31.63]], "largest_force_eV_per_A": 0.065}, "notes_on_the_results": {"warnings": ["Alone, the slab of WO₃ carries a field, by which its bare levels were moved 0.13 eV.", "WO₃'s bare levels, and so the dipole, are those of its partly filled plane, and may be far from a real surface's. So may the line-up, where the crystals hardly bond.", "The Fermi level has reached r²SCAN's own conduction band, whose carriers hold it back, so the barriers are less sure. The edges are read just behind the relaxed atoms.", "A negative barrier's size isn't reliable, since the edges were corrected after the charge had settled, and the k-mesh misses the band's extremum. It means that there is little or no barrier, and that the other is about the gap."]}, "run_times": ["structure search with the learned potential PET-MAD and D3 (72 atoms): 156 s on 16 vCPUs (Intel Xeon).", "r²SCAN+rVV10 potentials and edges of a bulk crystal in our DFT code (8 atoms): 8 s on 16 vCPUs (Intel Xeon).", "HSE06 band edges of a bulk crystal in our DFT code (8 atoms): 5 s on 16 vCPUs (AMD EPYC).", "r²SCAN+rVV10 relaxation of a slab in our DFT code, 5 runs (24 to 72 atoms): 38 to 409 s each on 16 vCPUs (AMD EPYC).", "r²SCAN+rVV10 single point of a slab in our DFT code, 5 runs (24 to 72 atoms): 27 to 115 s each on 16 vCPUs (AMD EPYC, Intel Xeon)."]}